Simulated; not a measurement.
{"formula": "K2NbSi6O15", "space_group": "P-1", "property": "orbital make-up of the electronic states", "method": {"name": "r²SCAN, with Löwdin's projections of the states", "program": "our DFT code", "known_error": "In our tests on 61 crystals, our DFT code and VASP agreed within 0.05 eV on a centre and 1 point on a share nine times in ten, but another choice of orbitals often changes a share by 10 to 60% of itself, and typically moves a centre by 0.1 eV, or by 0.3 for an early metal's d and 0.7 for a metal's p."}, "notes": ["Our DFT code projects the states on free atoms' orbitals, made orthogonal by Löwdin's method, and our own script averages over energy, so counts and shares are approximate.", "A shell's centre is the mean energy of the middle 80% of its filled states, over all its element's atoms, and its marks are the means around their 10% and 90% points. Its count includes its share of the bonds, so a formally empty shell has one too.", "Energies are from the valence-band top, and states are counted down to −12 eV, or −17 for K 3p. A shell may have gaps between its marks, so its centre is a mean and needn't be a level. Weight in a distant band can pull a mark far out, and the centre too.", "The shares of the highest filled and the lowest empty state are means over any states that are degenerate with them. Those within 0.3 eV can differ, since a flatter band nearby can outweigh that state.", "The rest of the states lies in shells that aren't named, such as most elements' outer s, or in no orbital, as between the atoms. Most metals' empty p shells aren't projected on, so their neighbours' counts and shares take in part of that weight.", "The remaining notes are on the crystal's structure and ground state.", "r²SCAN can choose the wrong magnetic order, or give one to a crystal that really has none."], "caution": "Some of these results are doubtful; see the notes after them.", "structure": {"cell": {"a": 6.961, "b": 7.339, "c": 7.608, "alpha": 100.22, "beta": 105.14, "gamma": 112.51}, "sites": [["K", "2i", 0.2943, 0.7192, 0.8198], ["Nb", "1a", 0, 0, 0], ["Si", "2i", 0.1512, 0.8329, 0.3659], ["Si", "2i", 0.3036, 0.1894, 0.742], ["Si", "2i", 0.3198, 0.5017, 0.3179], ["O", "1h", 0.5, 0.5, 0.5], ["O", "2i", 0.1136, 0.2628, 0.6593], ["O", "2i", 0.1253, 0.275, 0.1951], ["O", "2i", 0.1901, 0.9036, 0.1874], ["O", "2i", 0.2109, 0.6434, 0.3972], ["O", "2i", 0.2776, 0.102, 0.9164], ["O", "2i", 0.2952, 0.0169, 0.5697], ["O", "2i", 0.4543, 0.6069, 0.1872]], "relaxed_in": "r²SCAN", "starting_structure": "a guess, made by putting other elements into another crystal's structure, and relaxing or resizing it with learned potentials"}, "values": {"filled_shells": {"K 3p": {"electrons_per_atom": 6.0, "centre_eV": -14.92, "lower_mark_eV": -15.0, "upper_mark_eV": -14.9}, "Nb 4d": {"electrons_per_atom": 2.8, "centre_eV": -5.12, "lower_mark_eV": -8.7, "upper_mark_eV": 0.0}, "Si 3p": {"electrons_per_atom": 0.9, "centre_eV": -8.31, "lower_mark_eV": -10.5, "upper_mark_eV": -5.6}, "O 2p": {"electrons_per_atom": 5.0, "centre_eV": -6.36, "lower_mark_eV": -9.6, "upper_mark_eV": -4.4}}, "shares_within_0.3_eV_of_the_valence_band_top_percent": {"Nb 4d": 77, "O 2p": 17, "Si 3p": 1, "the rest": 6}, "shares_within_0.3_eV_of_the_conduction_band_bottom_percent": {"Nb 4d": 74, "O 2p": 17, "Si 3p": 4, "the rest": 5}, "shares_of_the_highest_filled_state_percent": {"Nb 4d": 77, "O 2p": 18, "Si 3p": 1, "the rest": 5}, "shares_of_the_lowest_empty_state_percent": {"Nb 4d": 76, "O 2p": 15, "Si 3p": 4, "the rest": 5}, "other_spins_edge_below_the_valence_band_top_eV": 3.78, "other_spins_edge_above_the_conduction_band_bottom_eV": 0.48, "top_and_bottom_have_opposite_spins": false}, "ground_state": {"method": "r²SCAN", "program": "our DFT code", "energy_above_hull_meV_per_atom": 0, "magnetic_order": "ferromagnetic", "kind_of_order_is_decided_in_this_method": false}, "notes_on_the_results": {"notes": ["What a shell has below the lowest energy that is counted, as in the 2s bands of N, O and F, is left out, so its count can be short. That limit may run through a band here, so the marks and centres of Si 3p may depend on it.", "The highest energy at which K 3p holds most of the states is −14.84 eV, and the next band begins 1.85 eV above that.", "The remaining notes are on the crystal's structure and ground state.", "The magnetic order is undecided, since the lowest states are too close to rank with confidence.", "Without a U, the gap in r²SCAN of a compound with moments on an open d shell can be several times too narrow."]}, "run_times": {"this_property": ["Our DFT code, r²SCAN single point with density of states (24 atoms, 5×5×5 k-mesh, 720-point k-mesh for the density of states, spin-polarised): 1.9 min on 16 vCPUs (AMD EPYC)."]}}